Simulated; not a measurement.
{"capacitor": "A film of wurtzite AlN (0001), 8 cation planes thick, at the polar bulk's lattice, between W(110) electrodes, polarised upwards, with one N vacancy in the layer of cation plane 4", "model": "It's a periodic stack at 0 K, which starts as one domain with abrupt, coherent interfaces, though the search may move their outermost anions. One slab of the electrode joins the film's top to the next image's bottom, which shorts the capacitor. The cell's area is 41.6 Å², each plane has 5 of the film's cations, and the electrodes are strained onto it. Unless a change is named, the film starts stoichiometric, in whole bilayers. Polarisation is counted from the flat, layered form's, so it points to the metal-polar face.", "method": "Plane-wave PAW DFT in VASP 6.6.1 at 520 eV, with 4 irreducible k-points, Gaussian smearing of 0.15 eV and no spin. For each face the learned potential PET-MAD proposed structures, from a basin-hopping search of the registry and the outermost atoms' places, at one orientation of the electrode. Where it found several low ones, they were ranked by three DFT steps each, in a film of 6 cation planes whose middle was held as in the bulk. The whole stack's atoms and its third cell vector were then relaxed in r²SCAN+rVV10, with PET-MAD proposing the steps. Every other method is a single point on that structure. In that relaxed stack PET-MAD tried 5 anions to take. After three DFT steps its best starts had 0.00 eV and 0.02 eV (from the unrelaxed site) over the one that was relaxed in r²SCAN+rVV10, as a neutral cell. The defect repeats every 42 Å² (2.4×10¹⁴ cm⁻²), with its nearest image 5.4 Å away. A defect can trade electrons with the electrodes, and a charged one is then a sheet of charge, which can cost more than a dilute one would. The N goes to N₂ at 0 K, with no zero-point energy or correction of the molecule's binding. Where atoms took each other's sites, the defect is given where it ended. The emptied site is carried with the cation planes beside it. The bands' shifts are those of the electrostatic potential at the cations. A barrier is the distance from the Fermi level to the film's band edge, extrapolated to its outermost cations along the straight line of the electrostatic potential at its middle's atoms, whose slope is the field. In a polar (001) fluorite that line is fitted with a tail from each face, which falls to 31% a plane, so its field is the one that the middle would have without the faces' distortions. r²SCAN+rVV10's edges are those of a crystal that repeats the film's middle, on a Γ-centred mesh and without spin–orbit coupling. A layer's offset is null where it lacks a fifth or more of the bulk's anions.", "known_errors": "These energies have no measured values to be checked against. Faces of nearly the same energy can have very different barriers, and the search can miss a lower one. Between HfO₂, Hf₀.₅Zr₀.₅O₂ and ZrO₂ on one electrode, beyond the usual shift between those films, 30% of the barriers differed by over 0.25 eV (14% of their mean), and the worst by 2.5 eV, which can reverse the change on switching. So such a difference may come from the face that was found, and not from the film or electrode.", "numerical_checks": "The relaxation took 8 DFT points, and left a largest force of 0.031 eV/Å. A single point with spin ended with no moment over 0.05 µB.", "the_film's_bulk": {"lattice": "stress-free", "atoms_in_its_cell": 4, "that_cell's_r²SCAN+rVV10_edges_A": [3.101, 3.101, 4.968], "angles_deg": [90.0, 90.0, 120.0], "gaps_eV": {"r²SCAN+rVV10": 4.93, "PBEsol": 4.22, "LDA": 4.32, "RPBE": 4.34, "TASK": 6.01, "HSE06": 5.67}, "the_polar_phase's_r²SCAN+rVV10_polarisation_across_the_film_uC_per_cm2": 135.2, "its_PBEsol_optical_permittivity": 4.7}, "the_electrodes": {"crystal": "bcc W", "face": "W(110)", "r²SCAN+rVV10_bulk_a_b_c_A": [3.153, 3.153, 3.153], "principal_strains_to_fit_the_film_percent": [0.4, -1.7], "atomic_planes": 5, "atoms_in_its_first_plane": {"W": 6}}, "energy_to_make_it_eV": {"r²SCAN+rVV10": 6.03, "PBEsol": 5.42, "LDA": 5.9, "RPBE": 4.85, "the_methods_agree_in_sign": "yes", "PBEsol_on_a_finer_k-mesh": 5.4}, "without_the_defect": {"outcome": "It stays polar, with 102% of the bulk's polarisation across its middle.", "r²SCAN+rVV10_barriers_at_the_bottom_and_top_eV": {"for_electrons": [2.1, 2.96], "for_holes": [2.85, 1.99]}, "r²SCAN+rVV10_upward_field_MV_per_cm": 4.9}, "r²SCAN+rVV10_surroundings": {"the_emptied_site": {"height_above_the_bottom_cation_plane_A": 6.86, "its_nearest_atoms_before_A": "Al 1.89; Al 1.89; Al 1.89; Al 1.89", "and_after_A": "Al 1.91; Al 1.92; Al 1.92; Al 2.03"}, "electrons_that_the_electrode's_own_atoms_gain_at_the_bottom_and_top_by_Bader": [0.31, 0.1], "cation_planes_from_the_bottom": {"height_A": [0.0, 2.46, 4.92, 7.45, 9.96, 12.46, 14.96, 17.51], "cations'_offset_above_their_layer's_anions_A": [0.52, 0.52, 0.52, null, 0.63, 0.64, 0.64, 0.67], "that_offset_in_the_bulk_A": [0.59, 0.59, 0.59, 0.59, 0.59, 0.59, 0.59, 0.59], "states_at_the_Fermi_level_per_eV_and_cation": [0.01, 0.001, 0.00021, 0.0002, 5.4e-05, 0.00047, 0.0038, 0.019], "cations'_mean_Bader_charge_e": [2.39, 2.4, 2.36, 2.1, 2.39, 2.39, 2.39, 2.17], "that_offset_without_the_defect_A": [0.6, 0.6, 0.6, 0.6, 0.6, 0.6, 0.6, 0.64], "the_defect's_shift_of_the_bands_against_the_Fermi_level_eV": [-0.15, -0.78, -1.39, -1.89, -1.34, -0.91, -0.49, -0.14]}}, "r²SCAN+rVV10_structure": {"formula": "N39Al40W30", "cell_A": [[0.0, 5.371, 0.0], [-7.752, 2.685, 0.0], [4.283, -0.861, 31.592]], "only_these_atoms_are_printed": "those within 4.5 Å of the defect", "the_emptied_site_x_y_z_A": [-1.48, 2.66, 6.86], "atoms_x_y_z_A": "N -1.48 0.87 4.38; N -4.59 6.23 4.38; N -6.13 3.55 4.40; N -7.68 6.24 4.40; N -3.04 3.55 4.41; Al -1.48 2.66 4.83; Al -3.04 5.35 4.93; Al -7.68 2.67 4.94; Al -4.59 2.64 4.95; Al -6.13 5.34 4.95; N -3.03 5.35 6.84; N -4.58 2.65 6.85; N -6.14 5.34 6.85; N -7.69 8.03 6.85; Al -3.06 3.57 7.45; Al -6.13 3.55 7.46; Al -1.49 0.84 7.46; Al -4.59 6.24 7.46; Al -7.65 6.26 7.46; N -1.48 0.88 9.32; N -3.02 3.55 9.32; N -7.69 6.24 9.32; N -6.13 3.55 9.33; N -4.59 6.24 9.33; Al -3.04 5.35 9.95; Al -4.59 2.65 9.96; Al -6.13 5.34 9.96; Al -7.68 2.66 9.96; Al -1.48 2.66 9.96"}, "run_times": ["r²SCAN+rVV10 relaxation of the film's bulk crystal in VASP (4 atoms): 126 s on 32 vCPUs (AMD EPYC).", "r²SCAN+rVV10, PBEsol, LDA, RPBE, TASK band edges of the film's bulk crystal in VASP (4 atoms): 22 s on 32 vCPUs (AMD EPYC).", "HSE06 band edges of the film's bulk crystal in VASP (4 atoms): 49 s on 32 vCPUs (AMD EPYC).", "r²SCAN+rVV10 Berry phases and PBEsol optical permittivity of the film's bulk crystal in VASP (4 atoms): 206 s on 32 vCPUs (Intel Xeon).", "r²SCAN+rVV10 relaxation of an electrode's bulk crystal in VASP (2 atoms): 181 s on 16 vCPUs (AMD EPYC).", "r²SCAN+rVV10 relaxation and single points of a molecule in VASP (2 atoms): 178 s on 16 vCPUs (AMD EPYC).", "search for an interface's structure with the learned potential PET-MAD, 2 runs (70 atoms): 267 to 403 s each on 32 vCPUs (AMD EPYC).", "first relaxation of a capacitor with the learned potential PET-MAD, 3 runs (90 to 110 atoms): 15 to 25 s each on 8 vCPUs (AMD EPYC, Intel Xeon).", "r²SCAN+rVV10 relaxation of a capacitor in VASP, with steps from PET-MAD, 6 runs (90 to 110 atoms): 785 to 2,093 s each on 32 vCPUs (AMD EPYC, Intel Xeon).", "search for a defect's site with the learned potential PET-MAD (110 atoms): 59 s on 32 vCPUs (AMD EPYC).", "r²SCAN+rVV10 single point of a capacitor in VASP, with Bader charges by critic2, 2 runs (109 to 110 atoms): 388 to 390 s each on 32 vCPUs (Intel Xeon).", "PBEsol, LDA, RPBE single points of a capacitor in VASP, 2 runs (109 to 110 atoms): 323 to 363 s each on 32 vCPUs (AMD EPYC).", "PBEsol single point of a capacitor in VASP, 2 runs (109 to 110 atoms): 301 to 376 s each on 32 vCPUs (AMD EPYC).", "r²SCAN+rVV10 single point of a capacitor with spin in VASP, 2 runs (109 to 110 atoms): 674 to 767 s each on 32 vCPUs (AMD EPYC).", "TASK single point of a capacitor in VASP (110 atoms): 414 s on 32 vCPUs (AMD EPYC).", "r²SCAN+rVV10 band edges and Berry phase of a crystal that repeats the film's middle in VASP (4 atoms): 57 s on 32 vCPUs (AMD EPYC)."]}